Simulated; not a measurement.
{"property": "local vibrational modes of a defect", "host": "zinc-blende AlAs", "formula": "AlAs", "defect": "an interstitial H paired with an interstitial H", "symbol": "H_i–H_i", "charge": "0", "space_group_of_the_host": "F-43m", "series": ["Local modes of an interstitial H paired with another defect, in zinc-blende AlAs", "Local modes of H_i–H_i in zinc-blende AlAs, by charge", "Local modes of H_i–H_i(0) across hosts"], "method": "Every value is calculated by DFT, and not measured, in the plane-wave PAW program VASP 6.6.1, and is in the meta-GGA r²SCAN unless it's under another method's name. The cell has 64 sites, on the lattice of r²SCAN in our DFT code, with a shifted 2×2×2 k-mesh, a cutoff of 500 eV and the PAW files Al, As_GW and H_GW. Each run began with a rough one in PBEsol. The form and spin that it starts from were the lowest at this charge in HSE06, in a search of many sites, shapes and spins in our DFT code, on an earlier build, in which this charge is stable for some Fermi levels. That leaves out states whose carrier spreads into the host's bands. Such a search misses a lower form in about 4% of cases. r²SCAN relaxed that start, and moved each light atom (H#2 and H#1) by ±0.02 Å along three axes. The other force constants began as the perfect supercell's in r²SCAN, with guessed springs for new bonds. Those that a local mode needs were then calculated, by further moves along it, until at least 95% of it lay along calculated moves. That analysis is by our own code. To compare methods, r²SCAN, the screened hybrid HSE06 and the GGAs PBEsol and RPBE were each set to relax the defect in a cell of 64 sites with one k-point, and to move it there along the highest of those modes, up to three (only the highest of a degenerate set), allowing for a small change in their shape. All keep that one lattice. Each method's own would change its values. A stretch's anharmonic levels solve Schrödinger's equation on r²SCAN's curve along that mode alone. That leaves out its coupling to bends, rotation and the neighbours' own motion, which matters most for H between two atoms or in a strong hydrogen bond. There is no dispersion term, spin–orbit coupling, temperature or zero-point expansion of the lattice.", "lab_check": "For modes of H, r²SCAN passed a check against 43 measured lines, mostly stretches, in Si, Ge, III–V and II–VI compounds and oxides. Taking the anharmonic fundamental where one is given, it was 3.3% off on average and 12% at worst, and its changes between defects in one host were 15% off, with the right sign in all 61 that were over 3%. Ten of those stretches have only a harmonic value, which was 5% too high on average. With the same anharmonic shifts, HSE06 was about 4% off (mostly too high), PBEsol 6% (mostly too low) and RPBE 3%. Over both H and heavier atoms, 45 isotope shifts were 4.6% off. Most of the measured lines were read in abstracts, reviews and tables, and no mode in a gap of the host's bands was among them.", "known_error": "No larger cell was tried in this host. In silicon, a cell of this size with this k-mesh mostly gave wavenumbers up to 3% lower than one of 216 sites, and another structure for H beside Pt or Ag. Harder PAW files at 950 eV changed 115 defects' modes by 0.5% on average and 7% at most. Moving every atom changed three defects' by at most 0.2%. A mode near a band's edge can count as local in one cell and not in another, and one can be missed if it's weakly localised, above all in a gap, or if it lies mostly on a displaced neighbour. Under 1,000 cm⁻¹ HSE06's values, which come from its forces, are now and then rough. ", "definitions": "A local mode here lies outside the perfect crystal's phonon bands (over 1% above their top, or in a gap and 2.5% clear of them), and has at least 30% of its kinetic energy on the light atoms and their neighbours. The defect's other atoms may have modes of their own, which are given apart, and only where they were calculated and lie over 2% above the bands. The point group is that of the atoms within about 3 Å of the defect, to 0.05 Å. Modes that it makes degenerate are given as one, at their mean, since the cell's shape and its k-points can split them, and can lower the point group too. Wavenumbers are harmonic unless they're called anharmonic, and are for each element's commonest isotope. Whether a mode shows in infrared absorption or Raman scattering isn't calculated. A light atom's force constants and own wavenumbers are with every other atom held, along its three principal axes, and aren't lines of a spectrum. Its quartiles are those of the wavenumbers among which its kinetic energy along that axis is shared once all atoms move. Inside the host's bands these are rough, since they rest mostly on the perfect crystal's force constants, and are no sharp lines. A small v is a vacancy.", "structure_in_r²SCAN": {"shape": "One H lies between the sites, with 1 H at 0.76 Å, 4 Al at 2.29 to 2.73 Å and 1 As at 2.47 Å. One H lies between the sites, with 1 H at 0.76 Å, 3 Al at 2.30 to 2.70 Å and 1 As at 2.47 Å. Those two atoms are 0.76 Å apart.", "point_group": "within 0.15 Å of D2d", "atoms_Å": {"H#1": "0.000 0.000 0.000", "H#2": "0.758 0.026 -0.025"}, "largest_force_left_eV/Å": 0.008}, "electrons_in_r²SCAN": {"net_spin_μB": 0, "least_gap_within_one_spin_at_the_k_point_eV": 2.42, "energies_of_other_net_spins_above_it_unrelaxed_with_64_sites_and_one_k_point_eV": {"2 μB": 2.34}}, "top_of_the_host's_phonon_bands_in_r²SCAN": "404 cm⁻¹, from the force constants of a perfect cell of 216 sites. Those lack the long-range field of the longest longitudinal optical waves, which may lie higher, or in a gap. Without that field a gap among the optical bands can also close, and a mode in it then isn't listed.", "local_modes": [{"r²SCAN_wavenumber_cm⁻¹": 3949, "degeneracy": 1, "lies": "878% above the host's phonon bands", "motion": "It mainly stretches H#1–H#2.", "shares_of_its_kinetic_energy": {"H#1": 0.5, "H#2": 0.5}, "moves_for_a_longest_of_1": {"H#1": "-1.00 -0.04 0.03", "H#2": "1.00 0.04 -0.03"}, "changes_of_bonds_with_those_moves": {"H#1–H#2": 2.0}, "direction_of_H#2's_move": "3° from a ⟨100⟩ direction", "isotopes_in_r²SCAN": [{"change": "D in place of H at H#2 and H#1", "wavenumber_cm⁻¹": 2794, "shift_cm⁻¹": -1155.6, "ratio_of_H's_to_D's": 1.414}], "anharmonic_in_r²SCAN": {"fundamental_cm⁻¹": 3628, "change_from_the_harmonic_%": -8.1, "first_overtone_cm⁻¹": 6921, "fundamental_with_D_cm⁻¹": 2634, "ratio_of_H's_to_D's": 1.377, "change_in_H#1–H#2_in_Å_and_energy_in_eV": ["-0.331 4.190", "-0.166 0.607", "0.000 0.000", "0.166 0.275", "0.331 0.785", "0.497 1.290", "0.663 1.720"]}, "by_method_with_64_sites_and_one_k_point_cm⁻¹": {"r²SCAN": 3967, "HSE06": 3983, "PBEsol": 3631, "RPBE": 3851}, "methods'_range_as_%_of_their_mean": 9.1}, {"r²SCAN_wavenumber_cm⁻¹": 702, "degeneracy": 2, "split_in_this_cell_into_cm⁻¹": [704, 699], "lies": "74% above the host's phonon bands", "motion": "The H₂ molecule mainly rattles as a whole.", "shares_of_its_kinetic_energy": {"H#2": 0.49, "H#1": 0.49}, "isotopes_in_r²SCAN": [{"change": "D in place of H at H#2 and H#1", "wavenumber_cm⁻¹": 501, "shift_cm⁻¹": -200.9, "ratio_of_H's_to_D's": 1.401}], "by_method_with_64_sites_and_one_k_point_cm⁻¹": {"r²SCAN": 706, "HSE06": 731, "PBEsol": 702, "RPBE": 702}, "methods'_range_as_%_of_their_mean": 4.1}, {"r²SCAN_wavenumber_cm⁻¹": 547, "degeneracy": 1, "lies": "35% above the host's phonon bands", "motion": "The H₂ molecule mainly rattles as a whole.", "shares_of_its_kinetic_energy": {"H#1": 0.48, "H#2": 0.48}, "moves_for_a_longest_of_1": {"H#1": "-1.00 0.02 -0.02", "H#2": "-1.00 0.02 -0.02"}, "direction_of_H#1's_move": "2° from a ⟨100⟩ direction", "isotopes_in_r²SCAN": [{"change": "D in place of H at H#2 and H#1", "no_value": "It then mixes with other modes, or no longer counts as local."}], "by_method_with_64_sites_and_one_k_point_cm⁻¹": {"r²SCAN": 526, "HSE06": 553, "PBEsol": 521, "RPBE": 545}, "methods'_range_as_%_of_their_mean": 6.0}], "light_atoms_in_r²SCAN": [{"atom": "H#2", "neighbours_Å": {"H#1": 0.759}, "principal_axes": [{"axis": "-1.00 -0.04 0.03", "force_constant_eV/Å²": 29.4, "own_wavenumber_cm⁻¹": 2819}, {"axis": "0.00 0.71 0.70", "force_constant_eV/Å²": 1.6, "own_wavenumber_cm⁻¹": 658}, {"axis": "-0.05 0.70 -0.71", "force_constant_eV/Å²": 0.36, "own_wavenumber_cm⁻¹": 314}], "harmonic_zero_point_energy_saved_by_D_meV": 55}, {"atom": "H#1", "neighbours_Å": {"H#2": 0.759}, "principal_axes": [{"axis": "-1.00 -0.04 0.03", "force_constant_eV/Å²": 29.4, "own_wavenumber_cm⁻¹": 2818}, {"axis": "-0.05 0.71 -0.70", "force_constant_eV/Å²": 1.62, "own_wavenumber_cm⁻¹": 662}, {"axis": "0.00 0.70 0.71", "force_constant_eV/Å²": 0.35, "own_wavenumber_cm⁻¹": 306}], "harmonic_zero_point_energy_saved_by_D_meV": 55}], "bonds_by_method_with_64_sites_and_one_k_point_Å": {"H#1–H#2": {"r²SCAN": 0.759, "HSE06": 0.763, "PBEsol": 0.792, "RPBE": 0.768}}, "host_crystal": {"primitive_cell_Å": ["2.8394 -2.8394 0.0000", "-2.8394 0.0000 -2.8393", "2.8394 2.8394 0.0000"], "supercell_matrices": {"64 sites": [[-2, -4, -2], [-2, 0, 2], [-2, 0, -2]]}}, "run_times": ["r²SCAN relaxation, force constants and local modes, in VASP, in the small cell, on a 2×2×2 k-mesh (66 atoms): 2,591 s on 32 vCPUs (Intel Xeon).", "r²SCAN relaxation and displacements, in VASP, in the small cell (66 atoms): 1,071 s on 16 vCPUs (AMD EPYC).", "HSE06 relaxation and displacements, in VASP, in the small cell (66 atoms): 533 s on 32 vCPUs (AMD EPYC).", "PBEsol relaxation and displacements, in VASP, in the small cell (66 atoms): 193 s on 16 vCPUs (AMD EPYC).", "RPBE relaxation and displacements, in VASP, in the small cell (66 atoms): 220 s on 16 vCPUs (AMD EPYC).", "r²SCAN single point at another spin, in VASP, in the small cell (66 atoms): 73 s on 16 vCPUs (AMD EPYC)."]}